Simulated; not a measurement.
{"formula": "Cm2AsSe", "space_group": "R-3m", "property": "Bader charges", "method": {"name": "r²SCAN+rVV10, with Bader's analysis of the density", "program": "our DFT code", "known_error": "In our tests on over 100 crystals, our DFT code's and VASP's mean charges of an element differed by 0.01 e in the median, and by about 0.3 e at most, in perchlorates, where our DFT code's match a calculation with all the electrons."}, "notes": ["A Bader charge is not an oxidation state: in a salt it's usually smaller, and in an alloy it also counts how the atoms share the space.", "Our own script averages the atoms' charges, and gives any maximum of the density on a bond between two like atoms of a non-metal or metalloid to those atoms.", "Electrons between the atoms, as in an electride, count as an atom's unless the density has a maximum there.", "The values leave out spin–orbit coupling.", "The remaining notes are on the crystal's structure and ground state.", "Nearly all the compounds of Cm from which the hull is built are copies of like elements' compounds, so a missing competing phase is likelier than usual."], "caution": "The crystal's structure or ground state is in some doubt; see the notes after the results.", "structure": {"cell": {"a": 4.161, "c": 20.32}, "sites": [["Cm", "6c", 0, 0, 0.2531], ["As", "3a", 0, 0, 0], ["Se", "3b", 0, 0, 0.5]], "relaxed_in": "r²SCAN+rVV10", "starting_structure": "a guess, made by putting other elements into another crystal's structure, with its cell estimated from like compounds, by learned potentials and a fit to DFT's volumes"}, "values": {"mean_charges_e": {"Cm": 1.53, "As": -1.68, "Se": -1.37}, "mean_basin_volumes_Å3": {"Cm": 21.0, "As": 29.9, "Se": 29.7}}, "ground_state": {"method": "r²SCAN+rVV10", "program": "our DFT code", "energy_above_hull_meV_per_atom": 0, "magnetic_order": "antiferromagnetic"}, "notes_on_the_results": {"notes": ["The remaining notes are on the crystal's structure and ground state.", "In its magnetic order, a distortion strains the crystal by up to 0.5%, which is averaged out in the structure that is given.", "r²SCAN+rVV10 can choose the wrong magnetic order in a metal."]}, "run_times": {"this_property": ["Our DFT code, r²SCAN+rVV10 single point with Bader charges (8 atoms, 420 k-points, spin-polarised): 61 s on 16 vCPUs (Intel Xeon)."]}}